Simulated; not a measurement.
{"series": "Adsorption of the compounds MF3 on a free sheet of graphene", "what_changes": "the central atom M", "about": "These values are gathered from the members' own records, and the series may have further members that aren't given here. A pair of members is compared in the methods that have both. The methods disagree on it if two put it in opposite orders, each by more than any stated margin, and it's otherwise too close to tell if one is within that margin. Signs are counted likewise. A percentage is null where the mean size is within the margin. Agreement between methods doesn't show that they're right.", "quantities": [{"quantity": "adsorption energy, in eV", "methods_and_checks": ["Plane-wave PAW DFT, with one adsorbate in a periodic slab's cell. A learned potential proposed the poses, r²SCAN+rVV10 relaxed the best, and the other functionals took its lowest structure, which they relaxed again on metals and left as it was elsewhere, so another form may be lower in them. Each value is for the lowest structure found in which the adsorbate stays whole, counted from the clean slab and the free adsorbate, and is negative for binding. A member that reacted in every start, or in effect in its lowest structure, is missing. Reactions weren't searched for and no barrier was calculated, so a member with no remark on a lower product may be only metastable too. Members can also differ in their cell, as each one's coverage shows, and unlike surfaces in their slab's thickness and in how fully they're ended."], "members": [{"member": "BF3", "note": "0.8 per nm²; no bond to the surface; its class is unchecked against measurements", "r²SCAN+rVV10": -0.27, "rev-vdW-DF2": -0.21, "RPBE-D3": -0.17}, {"member": "NF3", "note": "0.8 per nm²; no bond to the surface; its class is unchecked against measurements", "r²SCAN+rVV10": -0.21, "rev-vdW-DF2": -0.16, "RPBE-D3": -0.1}, {"member": "ClF3", "note": "0.8 per nm²; no bond to the surface; its class is unchecked against measurements", "r²SCAN+rVV10": -0.39, "rev-vdW-DF2": -0.4, "RPBE-D3": -0.35}], "agreement": {"margin": 0.05, "all methods": {"on_each_member's_sign": {"agree": 3, "disagree": 0}, "on_each_pair's_order": {"agree": 2, "disagree": 0, "too_close_to_tell": 1}}, "rev-vdW-DF2 against r²SCAN+rVV10": {"on_each_member's_sign": {"agree": 3, "disagree": 0}, "on_each_pair's_order": {"agree": 2, "disagree": 0, "too_close_to_tell": 1}, "mean_difference": 0.0333, "mean_absolute_difference_as_percent_of_the_mean_size": 13.8, "mean_absolute_difference_in_changes_between_members_as_percent_of_their_mean_size": 38.9}, "RPBE-D3 against r²SCAN+rVV10": {"on_each_member's_sign": {"agree": 3, "disagree": 0}, "on_each_pair's_order": {"agree": 3, "disagree": 0}, "mean_difference": 0.0833, "mean_absolute_difference_as_percent_of_the_mean_size": 28.7, "mean_absolute_difference_in_changes_between_members_as_percent_of_their_mean_size": 38.9}}}]}